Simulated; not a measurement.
{"material": "F-43m BeTe(110) on P2₁/c La₂Si₂O₇(011)", "family": "junctions of semiconductors and insulators", "design": {"substrate": "La2Si2O7", "film": "BeTe", "fit": 1}, "method": "One abrupt interface between two stoichiometric slabs in vacuum, at 0 K, with the film strained to the substrate. Indices are on the axes of each space group's standard setting. Each crystal was relaxed beforehand in r²SCAN+rVV10 in VASP. The learned potential PET-MAD ranked its faces and endings, and with D3 chose the arrangement, and but for magnetic metals and some other magnets set the film's thinning and inner displacements and each slab's far face, which DFT holds as they are. r²SCAN+rVV10 in our DFT code (PAW, 480 eV, dipole correction) relaxed up to 6 Å on each side of the interface, and the same atoms of each slab alone, for up to three pairs of endings. The values are those of the pair with the highest work of separation less the cost of its two cuts, which is the potential's less what the bare slabs gain in DFT. Band edges are those of the unstrained bulk crystals in HSE06, plus any spin–orbit shift from r²SCAN in VASP, lined up by the atoms' potentials in each slab's middle, and followed to the interface along any field there.", "check_against_measurements": {"summary": "The valence offsets were compared with published measurements on 103 pairs, whatever face was measured, and the conduction offsets on 40, many of them derived from measured gaps. They were 0.91 and 0.93 eV off (root mean square). Half of the valence offsets were within 0.38 eV, but 19 missed by over 1 eV, and the worst by 3.9 eV. Sorted afterwards, those with a face that is said to be made neutral by a partly filled plane, or with a warning of a field, did no better than predicting no change, and those with a gap of over 6 eV were about 1.2 eV off. The work and the dipole are unchecked. About a fifth of the library was added after this comparison: most of its magnets, ordered alloys and semimetals, every crystal of over 24 atoms, and those with Pr, Nd or a noble gas.", "properties": {"valence offset": {"bar": "missed, with a mean error in a change of 0.92 eV, against a bar of 0.35 and 1.76 for predicting no change", "least_change_taken_as_resolved": "0.95 eV"}, "conduction offset": {"bar": "missed, with a mean error in a change of 0.70 eV, against a bar of 0.35 and 1.42 for predicting no change", "least_change_taken_as_resolved": "0.95 eV"}}}, "known_limit": "Our DFT code often warns that a k-mesh, which is shifted off Γ, lacks the crystal's symmetry. For 107 bulk crystals with that warning, the HSE06 gaps were within 0.1 eV of VASP's. Its effect on the slabs is untested.", "warnings": ["Only those faces of La₂Si₂O₇ that have small cells were tried, so it may have one of lower energy.", "Nothing tests how far the two crystals would react in time, or whether this interface could be grown. Other faces, endings or oxygen contents can give very different values."], "caution": "Some of these results are doubtful; see the notes after them.", "substrate": {"formula": "La2Si2O7", "space_group": "P2_1/c", "lattice_lengths_A": [5.424, 8.746, 14.177], "face": "(011)", "cells_in_the_ending": 1, "outer_planes_before_relaxing": "La, La at 0.4 Å, O₂ at 0.9 Å, O₃ at 1.4 Å (the cut goes through a plane of La₂O, and leaves it partly filled, with La)", "on_the_relaxed_bare_face": "each element's outermost atom lies at a depth of 0.0 Å for La, 0.2 Å for O and 1.2 Å for Si", "hse06_gap_eV": 6.95, "r2scan_rvv10_gap_without_spin_orbit_coupling_eV": 5.57, "spin_orbit_coupling_included": true, "bare_ionisation_energy_eV": 5.21, "bare_electron_affinity_eV": -1.74}, "film": {"formula": "BeTe", "space_group": "F-43m", "lattice_lengths_A": [5.645, 5.645, 5.645], "face": "(110)", "cells_in_the_ending": 1, "outer_planes_before_relaxing": "BeTe, BeTe at 2.0 Å", "on_the_relaxed_bare_face": "each element's outermost atom lies at a depth of 0.0 Å for Te and 0.7 Å for Be", "note": "The lattice lengths are the unstrained crystal's, and the bare levels the strained film's.", "hse06_gap_eV": 2.38, "r2scan_rvv10_gap_without_spin_orbit_coupling_eV": 2.3, "spin_orbit_coupling_included": true, "bare_ionisation_energy_eV": 5.3, "bare_electron_affinity_eV": 2.92}, "fit": "4 cells of BeTe(110) on 1 of La₂Si₂O₇(011), with [001] along [100], in 85.6 Å² and 212 atoms; the film is strained by −1.1% and −3.9% in the plane and +1.8% along its normal", "values": {"valence_offset_eV": 1.71, "conduction_offset_eV": -2.85, "work_of_separation_J_per_m2": 0.66, "shortest_distance_across_A": 1.53, "interface_dipole_eV": 1.81, "alignment": "straddling (type I), with the lower conduction edge in BeTe and the higher valence edge in BeTe"}, "standard_errors": {}, "definitions": {"valence_offset_eV": "The film's valence edge less the substrate's.", "conduction_offset_eV": "The film's conduction edge less the substrate's.", "work_of_separation_J_per_m2": "The energy to part the interface into two relaxed slabs, with the film still strained.", "shortest_distance_across_A": "The shortest distance between an atom of the substrate and one of the film.", "interface_dipole_eV": "How far joining raises the film's levels against the substrate's, from where a common vacuum level puts them."}, "search": ["the learned potential PET-MAD, with D3's dispersion, relaxed 32 placings, and has a work of separation of 0.73 J/m² for this one", "La₂Si₂O₇ ends, before relaxing and in one cell of its face, in La, La at 0.4 Å, O₂ at 0.9 Å, O₃ at 1.4 Å (the cut goes through a plane of La₂O, and leaves it partly filled, with La)", "BeTe ends, before relaxing and in one cell of its face, in BeTe, BeTe at 2.0 Å"], "other_endings": [], "bonding": "shortest distance across 1.53 Å (Be–O, the film's atom first); contacts within 1.17 times their covalent radii and 0.7 Å of both atoms' shortest: Be–O 1.2 per nm² at 1.53 Å, Te–La 4.7 per nm² at 3.28–3.73 Å", "structure": {"cell_A": [[5.424, 0.0, 0.0], [-0.094, 15.782, 0.0], [0.0, 0.0, 56.0]], "symbols": "La La O O O O O La O Si O O Si O Si Si O O O La O O O O La O O O Si Si O Si O O Si O La O O O O O La La La La O O O O O La O Si O O Si O Si Si O O O La O O O O La O O O Si Si O Si O O Si O La O O O O O La La La La O O O O O La O Si O O Si O Si Si O O O La O O O O La O O O Si Si O Si O O Si O La O O O O O La La Be Te Be Te Be Te Be Te Be Te Be Te Be Te Be Te Be Te Be Te Be Te Be Te Be Te Be Te Be Te Be Te Be Te Be Te Be Te Be Te Be Te Be Te Be Te Be Te Be Te Be Te Be Te Be Te Be Te Be Te Be Te Be Te Be Te Be Te Be Te Be Te Be Te Be Te Be Te Be Te", "substrate_atoms": 132, "positions_from_the_learned_potential_A": [[4.16, 8.81, 7.05], [4.36, 2.79, 7.26], [2.6, 10.46, 7.27], [-0.06, 10.71, 7.63], [1.25, 2.45, 7.49], [4.0, 0.8, 7.87], [0.51, 7.66, 7.71], [3.93, 12.67, 8.26], [2.92, 4.25, 8.46], [1.4, 10.67, 8.36], [3.04, 7.55, 8.58], [0.16, 4.46, 8.53], [1.49, 3.54, 8.66], [5.3, 14.54, 8.94], [1.48, 7.85, 9.0], [4.06, 15.57, 9.12], [1.75, 12.05, 9.1], [2.79, 14.56, 9.25], [1.4, 9.43, 9.43], [4.2, 5.78, 9.91], [1.45, 2.93, 10.21], [1.0, 6.94, 10.24], [4.53, 12.32, 10.35], [4.27, 0.71, 10.47], [1.28, 13.65, 10.84], [3.96, 10.02, 11.42], [2.75, 4.85, 11.59], [3.74, 7.36, 11.68], [1.52, 3.78, 11.59], [4.14, 11.61, 11.74], [0.16, 4.64, 11.87], [4.21, 0.27, 12.02], [-0.08, 15.01, 12.37], [2.79, 12.22, 12.4], [3.97, 8.76, 12.41], [2.75, 15.26, 12.45], [1.4, 6.82, 12.57], [-0.04, 11.92, 12.73], [1.87, 2.88, 12.88], [4.5, 1.54, 12.97], [5.34, 8.67, 13.31], [2.75, 8.84, 13.52], [4.08, 3.81, 13.71], [1.36, 0.88, 13.87], [4.07, 13.66, 14.14], [1.35, 10.73, 14.3], [2.68, 5.7, 14.49], [0.09, 5.87, 14.7], [0.93, 13.0, 15.03], [3.55, 11.66, 15.13], [0.04, 2.62, 15.28], [4.02, 7.72, 15.44], [2.58, 15.06, 15.56], [1.45, 5.78, 15.6], [2.63, 2.32, 15.61], [-0.01, 15.32, 15.64], [1.21, 14.27, 15.99], [5.3, 9.88, 16.1], [1.28, 2.92, 16.29], [3.94, 10.74, 16.39], [1.74, 7.15, 16.4], [2.71, 9.69, 16.5], [1.45, 4.51, 16.6], [4.11, 0.99, 17.08], [1.22, 13.83, 17.55], [0.89, 2.11, 17.62], [4.54, 7.59, 17.67], [4.11, 11.64, 17.74], [1.32, 8.71, 18.21], [3.98, 5.18, 18.69], [2.71, 0.0, 18.79], [3.69, 2.54, 18.89], [1.39, 14.73, 18.9], [4.15, 6.77, 19.0], [0.03, 15.59, 19.19], [4.12, 11.21, 19.3], [5.34, 10.16, 19.65], [2.79, 7.38, 19.68], [3.97, 3.91, 19.69], [2.75, 10.42, 19.73], [1.4, 1.97, 19.85], [5.38, 7.08, 20.01], [1.78, 13.81, 20.16], [4.4, 12.47, 20.25], [5.34, 3.82, 20.59], [2.75, 3.99, 20.8], [3.98, 14.75, 20.99], [1.26, 11.81, 21.15], [4.07, 8.82, 21.42], [1.35, 5.88, 21.58], [2.68, 0.85, 21.77], [0.09, 1.02, 21.98], [0.93, 8.15, 22.31], [3.55, 6.81, 22.41], [-0.05, 13.55, 22.56], [4.02, 2.88, 22.72], [2.58, 10.21, 22.84], [1.44, 0.95, 22.86], [2.52, 13.24, 22.94], [-0.0, 10.48, 22.89], [1.21, 9.42, 23.27], [5.29, 5.04, 23.4], [1.17, 13.87, 23.59], [3.92, 5.91, 23.68], [1.68, 2.34, 23.61], [2.72, 4.82, 23.72], [1.37, 15.47, 23.87], [4.06, 11.84, 24.48], [1.16, 8.97, 24.81], [0.76, 13.19, 24.98], [4.42, 2.43, 24.92], [4.01, 6.83, 25.01], [1.23, 3.9, 25.44], [3.59, 0.36, 26.57], [2.53, 10.93, 25.99], [3.58, 13.47, 26.41], [1.29, 9.87, 26.16], [4.09, 1.97, 26.41], [0.04, 10.91, 26.32], [3.9, 6.2, 26.53], [5.16, 5.18, 26.67], [2.77, 2.65, 27.04], [4.03, 14.74, 27.26], [2.42, 5.57, 26.68], [1.36, 12.7, 27.11], [0.04, 2.15, 27.23], [1.47, 8.92, 27.42], [4.16, 7.29, 27.69], [0.18, 14.86, 27.58], [3.05, 14.68, 28.64], [1.02, 6.89, 28.02], [1.64, 0.97, 28.17], [1.12, 12.67, 48.28], [2.2, 14.65, 48.95], [3.38, 14.64, 46.8], [4.79, 12.67, 46.7], [0.71, 12.67, 44.68], [2.07, 14.65, 44.72], [3.39, 14.64, 42.68], [4.78, 12.67, 42.68], [0.69, 12.67, 40.65], [2.06, 14.65, 40.65], [3.39, 14.64, 38.61], [4.78, 12.67, 38.61], [0.69, 12.67, 36.58], [2.06, 14.65, 36.58], [3.36, 14.63, 34.48], [4.8, 12.7, 34.52], [0.68, 12.71, 32.45], [2.11, 14.63, 32.33], [3.51, 14.55, 30.11], [4.94, 12.59, 30.3], [1.14, 8.73, 48.28], [2.22, 10.7, 48.95], [3.4, 10.69, 46.8], [4.81, 8.73, 46.7], [0.73, 8.72, 44.68], [2.09, 10.7, 44.72], [3.42, 10.7, 42.68], [4.8, 8.73, 42.68], [0.71, 8.73, 40.65], [2.08, 10.7, 40.65], [3.42, 10.7, 38.61], [4.8, 8.73, 38.61], [0.71, 8.73, 36.58], [2.08, 10.7, 36.58], [3.43, 10.73, 34.59], [4.8, 8.74, 34.58], [0.7, 8.76, 32.55], [2.08, 10.73, 32.57], [3.77, 10.69, 30.96], [4.9, 8.73, 30.46], [1.16, 4.78, 48.28], [2.25, 6.76, 48.95], [3.43, 6.75, 46.8], [4.84, 4.78, 46.7], [0.75, 4.78, 44.68], [2.12, 6.76, 44.72], [3.44, 6.75, 42.68], [4.83, 4.78, 42.68], [0.74, 4.78, 40.65], [2.1, 6.76, 40.65], [3.44, 6.75, 38.61], [4.83, 4.78, 38.61], [0.74, 4.78, 36.58], [2.1, 6.76, 36.58], [3.45, 6.76, 34.61], [4.81, 4.79, 34.57], [0.7, 4.8, 32.54], [2.07, 6.77, 32.6], [3.82, 6.77, 31.05], [4.93, 4.81, 30.39], [1.19, 0.84, 48.28], [2.27, 2.81, 48.95], [3.45, 2.8, 46.8], [4.86, 0.84, 46.7], [0.78, 0.83, 44.68], [2.14, 2.81, 44.72], [3.46, 2.81, 42.68], [4.85, 0.84, 42.68], [0.76, 0.84, 40.65], [2.13, 2.81, 40.65], [3.46, 2.81, 38.61], [4.85, 0.84, 38.61], [0.76, 0.84, 36.58], [2.13, 2.81, 36.58], [3.48, 2.8, 34.6], [4.85, 0.81, 34.56], [0.78, 0.77, 32.56], [2.08, 2.83, 32.6], [3.81, 2.9, 31.05], [4.85, 0.89, 30.55]], "relaxed_positions_A": [[4.16, 8.81, 7.05], [4.36, 2.79, 7.26], [2.6, 10.46, 7.27], [-0.06, 10.71, 7.63], [1.25, 2.45, 7.49], [4.0, 0.8, 7.87], [0.51, 7.66, 7.71], [3.93, 12.67, 8.26], [2.92, 4.25, 8.46], [1.4, 10.67, 8.36], [3.04, 7.55, 8.58], [0.16, 4.46, 8.53], [1.49, 3.54, 8.66], [5.3, 14.54, 8.94], [1.48, 7.85, 9.0], [4.06, 15.57, 9.12], [1.75, 12.05, 9.1], [2.79, 14.56, 9.25], [1.4, 9.43, 9.43], [4.2, 5.78, 9.91], [1.45, 2.93, 10.21], [1.0, 6.94, 10.24], [4.53, 12.32, 10.35], [4.27, 0.71, 10.47], [1.28, 13.65, 10.84], [3.96, 10.02, 11.42], [2.75, 4.85, 11.59], [3.74, 7.36, 11.68], [1.52, 3.78, 11.59], [4.14, 11.61, 11.74], [0.16, 4.64, 11.87], [4.21, 0.27, 12.02], [-0.08, 15.01, 12.37], [2.79, 12.22, 12.4], [3.97, 8.76, 12.41], [2.75, 15.26, 12.45], [1.4, 6.82, 12.57], [-0.04, 11.92, 12.73], [1.87, 2.88, 12.88], [4.5, 1.54, 12.97], [5.34, 8.67, 13.31], [2.75, 8.84, 13.52], [4.08, 3.81, 13.71], [1.36, 0.88, 13.87], [4.07, 13.66, 14.14], [1.35, 10.73, 14.3], [2.68, 5.7, 14.49], [0.09, 5.87, 14.7], [0.93, 13.0, 15.03], [3.55, 11.66, 15.13], [0.04, 2.62, 15.28], [4.02, 7.72, 15.44], [2.58, 15.06, 15.56], [1.45, 5.78, 15.6], [2.63, 2.32, 15.61], [-0.01, 15.32, 15.64], [1.21, 14.27, 15.99], [5.3, 9.88, 16.1], [1.28, 2.92, 16.29], [3.94, 10.74, 16.39], [1.74, 7.15, 16.4], [2.71, 9.69, 16.5], [1.45, 4.51, 16.6], [4.11, 0.99, 17.08], [1.22, 13.83, 17.55], [0.89, 2.11, 17.62], [4.54, 7.59, 17.67], [4.11, 11.64, 17.74], [1.32, 8.71, 18.21], [3.98, 5.18, 18.69], [2.71, 0.0, 18.79], [3.69, 2.54, 18.89], [1.39, 14.73, 18.9], [4.15, 6.77, 19.0], [0.03, 15.59, 19.19], [4.12, 11.21, 19.3], [5.34, 10.16, 19.65], [2.79, 7.38, 19.68], [3.97, 3.91, 19.69], [2.75, 10.42, 19.73], [1.4, 1.97, 19.85], [5.38, 7.08, 20.01], [1.78, 13.81, 20.16], [4.4, 12.47, 20.25], [5.34, 3.82, 20.59], [2.75, 3.99, 20.8], [3.98, 14.75, 20.99], [1.26, 11.81, 21.15], [4.07, 8.82, 21.42], [1.35, 5.88, 21.58], [2.68, 0.85, 21.77], [0.09, 1.02, 21.98], [0.93, 8.15, 22.31], [3.55, 6.81, 22.41], [-0.05, 13.55, 22.56], [4.02, 2.88, 22.72], [2.58, 10.21, 22.84], [1.45, 0.95, 22.86], [2.52, 13.24, 22.97], [-0.01, 10.47, 22.92], [1.22, 9.42, 23.27], [5.28, 5.05, 23.43], [1.16, 13.89, 23.59], [3.92, 5.92, 23.7], [1.7, 2.35, 23.61], [2.72, 4.83, 23.74], [1.36, 15.48, 23.88], [4.04, 11.84, 24.44], [1.17, 8.94, 24.82], [0.72, 13.21, 24.99], [4.47, 2.42, 24.94], [3.99, 6.84, 25.04], [1.21, 3.91, 25.4], [3.59, 0.34, 26.56], [2.52, 10.93, 25.99], [3.57, 13.45, 26.46], [1.29, 9.87, 26.15], [4.06, 1.96, 26.41], [0.03, 10.9, 26.32], [3.89, 6.2, 26.56], [5.15, 5.19, 26.69], [2.71, 2.63, 26.98], [4.01, 14.74, 27.28], [2.42, 5.55, 26.7], [1.33, 12.69, 27.09], [-0.05, 2.15, 27.33], [1.46, 8.94, 27.44], [4.12, 7.26, 27.75], [0.16, 14.85, 27.63], [3.06, 14.72, 28.69], [1.03, 6.9, 27.98], [1.61, 0.97, 28.12], [1.15, 12.69, 48.38], [2.23, 14.66, 49.04], [3.41, 14.65, 46.9], [4.82, 12.68, 46.79], [0.73, 12.68, 44.77], [2.1, 14.66, 44.81], [3.42, 14.66, 42.78], [4.81, 12.69, 42.77], [0.72, 12.68, 40.74], [2.08, 14.66, 40.74], [3.42, 14.66, 38.71], [4.81, 12.69, 38.71], [0.72, 12.68, 36.68], [2.08, 14.66, 36.68], [3.39, 14.64, 34.58], [4.83, 12.7, 34.62], [0.71, 12.72, 32.53], [2.15, 14.63, 32.44], [3.56, 14.58, 30.13], [5.0, 12.61, 30.37], [1.17, 8.74, 48.38], [2.25, 10.72, 49.04], [3.43, 10.71, 46.9], [4.84, 8.74, 46.79], [0.76, 8.74, 44.77], [2.12, 10.71, 44.81], [3.44, 10.71, 42.78], [4.83, 8.74, 42.77], [0.74, 8.74, 40.74], [2.11, 10.71, 40.74], [3.44, 10.71, 38.71], [4.83, 8.74, 38.71], [0.74, 8.74, 36.68], [2.11, 10.71, 36.68], [3.46, 10.73, 34.67], [4.84, 8.75, 34.66], [0.73, 8.77, 32.61], [2.12, 10.73, 32.65], [3.81, 10.71, 31.01], [4.95, 8.74, 30.51], [1.19, 4.79, 48.38], [2.28, 6.77, 49.04], [3.46, 6.76, 46.9], [4.86, 4.79, 46.79], [0.78, 4.79, 44.77], [2.15, 6.77, 44.81], [3.47, 6.77, 42.78], [4.86, 4.8, 42.77], [0.77, 4.79, 40.74], [2.13, 6.77, 40.74], [3.47, 6.77, 38.71], [4.86, 4.8, 38.71], [0.77, 4.79, 36.68], [2.13, 6.77, 36.68], [3.48, 6.77, 34.69], [4.85, 4.8, 34.66], [0.73, 4.8, 32.61], [2.11, 6.77, 32.67], [3.85, 6.78, 31.11], [4.95, 4.81, 30.45], [1.22, 0.85, 48.38], [2.3, 2.83, 49.04], [3.48, 2.82, 46.9], [4.89, 0.85, 46.79], [0.8, 0.85, 44.77], [2.17, 2.82, 44.81], [3.49, 2.82, 42.78], [4.88, 0.85, 42.77], [0.79, 0.85, 40.74], [2.15, 2.82, 40.74], [3.49, 2.82, 38.71], [4.88, 0.85, 38.71], [0.79, 0.85, 36.68], [2.15, 2.82, 36.68], [3.51, 2.81, 34.69], [4.88, 0.83, 34.66], [0.81, 0.77, 32.66], [2.12, 2.83, 32.69], [3.85, 2.88, 31.12], [4.92, 0.89, 30.64]], "largest_force_eV_per_A": 0.057}, "notes_on_the_results": {"warnings": ["Alone, the slab of La₂Si₂O₇ has states deep in its gap, as a face that isn't fully reconstructed does. Its bare levels, the dipole and the work may therefore be far from a real surface's, and so may the line-up where the crystals hardly bond."]}, "run_times": ["structure search with the learned potential PET-MAD and D3 (212 atoms): 705 s on 16 vCPUs (AMD EPYC).", "r²SCAN+rVV10 potentials and edges of a bulk crystal in our DFT code, 2 runs (2 to 44 atoms): 4 to 11 s each on 16 vCPUs (AMD EPYC).", "HSE06 band edges of a bulk crystal in our DFT code (44 atoms): 19 s on 60 vCPUs (AMD EPYC).", "HSE06 band edges of a bulk crystal in our DFT code (2 atoms): 6 s on 16 vCPUs (Intel Xeon).", "r²SCAN+rVV10 relaxation of a slab in our DFT code, 3 runs (80 to 212 atoms): 66 to 1,459 s each on 16 vCPUs (AMD EPYC, Intel Xeon).", "r²SCAN+rVV10 single point of a slab in our DFT code, 3 runs (80 to 212 atoms): 58 to 332 s each on 16 vCPUs (AMD EPYC, Intel Xeon)."]}